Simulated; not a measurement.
{"series": "Adsorption of APTES on TiN(111)", "what_changes": "how the surface is ended", "about": "These values are gathered from the members' own records, and the series may have further members that aren't given here. A pair of members is compared in the methods that have both. The methods disagree on it if two put it in opposite orders, each by more than any stated margin, and it's otherwise too close to tell if one is within that margin. Signs are counted likewise. A percentage is null where the mean size is within the margin. Agreement between methods doesn't show that they're right.", "quantities": [{"quantity": "adsorption energy, in eV", "methods_and_checks": ["Plane-wave PAW DFT, with one adsorbate in a periodic slab's cell. A learned potential proposed the poses, r²SCAN+rVV10 relaxed the best, and the other functionals took its lowest structure, which they relaxed again on metals and left as it was elsewhere, so another form may be lower in them. Each value is for the lowest structure found in which the adsorbate stays whole, counted from the clean slab and the free adsorbate, and is negative for binding. A member that reacted in every start, or in effect in its lowest structure, is missing. Reactions weren't searched for and no barrier was calculated, so a member with no remark on a lower product may be only metastable too. Members can also differ in their cell, as each one's coverage shows, and unlike surfaces in their slab's thickness and in how fully they're ended."], "members": [{"member": "TiN(111), with a full layer of NH in the places of the next N", "note": "0.7 per nm²; hydrogen-bonded; its class is unchecked against measurements", "r²SCAN+rVV10": -0.96, "rev-vdW-DF2": -0.83, "vdW-DF2": -0.86}, {"member": "TiN(111), with a full layer of O in the places of the next N", "note": "0.7 per nm²; N bonded to the surface's Ti at 2.08 Å, with 3 Ti–N bonds of the slab opened; its class is unchecked against measurements", "r²SCAN+rVV10": -1.89, "rev-vdW-DF2": -1.73, "vdW-DF2": -2.31}, {"member": "TiN(111), with a full layer of O in the places of the next N, and H on one O in three", "note": "0.6 per nm²; hydrogen-bonded; the search also met a lower product of a reaction, at -2.00 eV in r²SCAN+rVV10; its class is unchecked against measurements", "r²SCAN+rVV10": -1.9, "vdW-DF2": -1.63}], "agreement": {"margin": 0.05, "all methods": {"on_each_member's_sign": {"agree": 3, "disagree": 0}, "on_each_pair's_order": {"agree": 2, "disagree": 0, "too_close_to_tell": 1}}, "vdW-DF2 against r²SCAN+rVV10": {"on_each_member's_sign": {"agree": 3, "disagree": 0}, "on_each_pair's_order": {"agree": 2, "disagree": 0, "too_close_to_tell": 1}, "mean_difference": -0.0167, "mean_absolute_difference_as_percent_of_the_mean_size": 16.6, "mean_absolute_difference_in_changes_between_members_as_percent_of_their_mean_size": 73.4}, "rev-vdW-DF2 against r²SCAN+rVV10": {"on_each_member's_sign": {"agree": 2, "disagree": 0}, "on_each_pair's_order": {"agree": 1, "disagree": 0}, "mean_difference": 0.145, "mean_absolute_difference_as_percent_of_the_mean_size": 10.2, "mean_absolute_difference_in_changes_between_members_as_percent_of_their_mean_size": 3.2}}}]}